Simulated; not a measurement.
{"formula": "Gd3BiO7", "space_group": "Cmcm", "property": "Bader charges", "method": {"name": "r²SCAN, with Bader's analysis of the density", "program": "our DFT code", "known_error": "In our tests on over 100 crystals, our DFT code's and VASP's mean charges of an element differed by 0.01 e in the median, and by about 0.3 e at most, in perchlorates, where our DFT code's match a calculation with all the electrons."}, "notes": ["Sites are numbered by element in the order of the structure's list, and are given only where an element's atoms differ by 0.05 e or more.", "A Bader charge is not an oxidation state: in a salt it's usually smaller, and in an alloy it also counts how the atoms share the space.", "Our own script averages the atoms' charges, and gives any maximum of the density on a bond between two like atoms of a non-metal or metalloid to those atoms.", "The values leave out spin–orbit coupling.", "The remaining notes are on the crystal's structure and ground state.", "The gap in r²SCAN is typically 20 to 30% too narrow, by our tests.", "r²SCAN can choose the wrong magnetic order, or give one to a crystal that really has none."], "caution": "The crystal's structure or ground state is in some doubt; see the notes after the results.", "values": {"mean_charges_e": {"Gd": 2.19, "Bi": 2.62, "O": -1.31}, "charges_of_unlike_sites_e": {"O1": -1.38, "O2": -1.26, "O3": -1.42, "O4": -1.28}, "mean_basin_volumes_Å3": {"Gd": 14.7, "Bi": 12.7, "O": 14.4}}, "structure": {"cell": {"a": 7.6, "b": 10.774, "c": 7.704}, "sites": [["Gd", "4a", 0, 0, 0], ["Gd", "8g", 0.2342, 0.2648, 0.25], ["Bi", "4b", 0, 0.5, 0], ["O", "4c", 0, 0.1366, 0.25], ["O", "4c", 0, 0.4202, 0.25], ["O", "4c", 0, 0.8698, 0.25], ["O", "16h", 0.2052, 0.3744, 0.5298]], "relaxed_in": "r²SCAN", "starting_structure": "a guess, made by putting other elements into another crystal's structure, and relaxing or resizing it with learned potentials"}, "ground_state": {"method": "r²SCAN", "program": "our DFT code", "energy_above_hull_meV_per_atom": 7, "magnetic_order": "antiferromagnetic", "kind_of_order_is_decided_in_this_method": false}, "notes_on_the_results": {"notes": ["The remaining notes are on the crystal's structure and ground state.", "The crystal lies 7 meV per atom above another structure of this formula, one built by analogy with a form of Gd₃TaO₇, in space group P-1.", "The magnetic order is undecided, since the lowest states are too close to rank with confidence."]}, "run_times": {"this_property": ["Our DFT code, r²SCAN single point with Bader charges (22 atoms, 128 k-points, spin-polarised): 74 s on 16 vCPUs (AMD EPYC)."]}}